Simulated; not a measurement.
{"reaction": "Ru(C2H5)Cp(CO)2 + SiH3NHSiH3 → Ru(N(SiH3)2)Cp(CO)2 + C2H6", "site": "SiH3NHSiH3 stands for an imide bridge. The surface is silicon nitride.", "what": "Exchange. It breaks Ru–C and H–N, and makes Ru–N and H–C.", "abbreviations": {"Cp": "cyclopentadienyl, C5H5"}, "about": "In area-selective deposition, unwanted growth often starts at a few sites or flaws of the surface that should stay bare. This is one first reaction at such a site, of a precursor, a fragment of one, an inhibitor, a co-reactant or a by-product. The second reactant is a small molecule that stands for one site of a surface, and its other groups only cap the bonds that would go on into the solid. It's free in the gas, so it lacks the solid's stiffness, crowding and neighbouring sites, and a cap that bends round and binds can set a value or a trend. Each molecule is taken as a monomer, though some dimerise, as many of Al's do. The entropies and rates are those of two free molecules, so they don't give a chance of sticking to a surface. The reaction was listed by rule, so the same pair may react faster in another way, and its molecules may never have been made. A complex may be held by a cap, and needn't be the lowest. Formulas show which atoms were joined at the start, and no multiple bonds.", "method": {"program": "PySCF 2.15.1, in Gaussian basis sets with density fitting. Elements beyond Kr have scalar-relativistic core potentials, and lighter ones no relativity.", "search": "The learned potential OrbMol-v2 searched each molecule's shapes, conformers and spins. It sought the path from random guesses with the bonds half made, and by drawing the free molecules together, and followed each saddle down on both sides. Isomers of one complex are taken to interconvert freely.", "structures": "The lowest few forms of each molecule and the lowest path's saddles were relaxed in ωB97X-D3(BJ), in def2-TZVP with def2-SVP on C and H. So were that path's intermediates, and the reactants' complex and the deepest one where the potential binds them by over 34 kJ/mol, in one whole spin. That functional also gave the harmonic vibrations (by finite differences), the dipoles, the Mayer bond orders and the Hirshfeld charges, whose free atoms are spherical, spin-restricted Hartree–Fock ones.", "energies": "Single points on those structures in def2-TZVPD, with no counterpoise correction. ωB97M-V is the main method, and each molecule has the spin that is lowest in it. Open shells are unrestricted, and so is a singlet saddle, pair's complex or molecule with a partly filled d shell, where ωB97X-D3(BJ) finds that lower. Those states were tested for stability only in that functional, from which the others start. The d⁰ molecules of Cr, Ru and Os were tested too, unless a doubt says otherwise, but are taken as open shells only where all four functionals prefer that by 8 kJ/mol or more, since exact exchange favours it. Other singlet molecules are restricted and untested. r²SCAN has no exact exchange, and usually puts barriers too low. Spin–orbit coupling is left out, but for the levels of free O, OH and halogen atoms, which are from separate first-order PBE0 runs in our DFT code.", "thermal_terms": "Ideal gases at 1 bar, of rigid rotors with unscaled harmonic vibrations, each in one conformer. The entropy of modes under about 100 cm⁻¹ is damped by Grimme's formula. All the methods share these terms.", "rates": "Transition-state theory from the free reactants over each saddle, with Eckart's tunnelling. That is in series with their meeting, as hard spheres 5 Å across, and with the products' parting, by detailed balance with such a meeting (or for a single product, with its falling apart at kT/h). They're forward rates, in the limit of high pressure, with any complex in a steady state. An error of 10 kJ/mol changes one eightfold at 300 °C. The shared entropies' error can be tenfold too, and isn't in the spread."}, "known_errors": ["Against measurements on small molecules, ωB97M-V missed three of our five marks. Its reaction enthalpies are off by 7 kJ/mol on average (8%) in 27 cases with no transition metal, which passed, and by 20 (24%) in 14 with one, which missed. Its 16 rates of abstraction are off threefold on average, which passed. Its 12 other rates are off twentyfold, and their changes between like cases by 106%, which missed. The worst are its only two of transition metals: Ti(NMe2)4 with NH3 is ten million times too slow, for no known reason, and Fe(CO)4 with H2, which changes spin, 20,000 times too fast. Its 20 activation energies are off by 7 kJ/mol (42%), which missed. In that order CCSD(T), which lacks that Ti case, is off by 6%, 16%, elevenfold, eightfold and 21%. Four more cases have no calculated rate. Nearly all the rates are of silanes and germanes, and none is of Mo, W, Ru, Rh or Ir, nor of an exchange between centres, a silylation, an addition to an oxo or a transfer of O.", "In 47 random cases with a rate, most of them small, a separate search from other random starts gave one over ten times higher in 1 (2%), by 300,000 times, and over ten times lower in 2.", "DFT refines only the potential's lowest saddle for a stage, unless that fails. ", "No site's model was checked against a measurement on a surface. So a small difference between two sites may be chance."], "molecules": {"Ru(C2H5)Cp(CO)2": {"spin": "singlet", "reacting_bonds": ["Ru–C 2.13 Å, order 0.91"], "charges_e": ["Ru +0.33"], "dipole_D": 2.94, "symmetry_number": 1}, "SiH3NHSiH3": {"spin": "singlet", "reacting_bonds": ["H–N 1.01 Å, order 0.91"], "dipole_D": 0.92, "symmetry_number": 2}, "Ru(N(SiH3)2)Cp(CO)2": {"spin": "singlet", "reacting_bonds": ["Ru–N 2.10 Å, order 0.65"], "charges_e": ["Ru +0.40"], "dipole_D": 5.28, "symmetry_number": 1}, "C2H6": {"spin": "singlet", "reacting_bonds": ["H–C 1.10 Å, order 0.98"], "dipole_D": 0.0, "symmetry_number": 6}}, "reaction_enthalpy_at_298_K_kJ_mol": {"ωB97M-V": -18.6, "PW6B95-D3(BJ)": -20.8, "PBE0-D3(BJ)": -12.7, "r²SCAN-D4": -11.7, "range": "9.1 kJ/mol, 57% of their mean size", "signs": "agree"}, "of_which_zero_point_kJ_mol": 0.2, "reaction_entropy_at_298_K_J_mol_K": -38.0, "ωB97M-V_reaction_free_energy_at_1_bar_kJ_mol": {"100 °C": -4.6, "200 °C": -1.1, "300 °C": 2.4, "400 °C": 5.9}, "paths": [{"whole_spin": "singlet", "tries": 288, "path": "The lowest found. A lower one may exist.", "stages": [{"saddle_between": "the reactants' complex and an intermediate that of the reacting bonds has only the old Ru–C and the new H–C, by descents on the potential, whose saddle is like this one", "imaginary_mode_cm-1": "786i", "enthalpy_over_the_free_reactants_at_298_K_kJ_mol": {"ωB97M-V": 188.4, "PW6B95-D3(BJ)": 188.1, "PBE0-D3(BJ)": 186.3, "r²SCAN-D4": 188.8, "range": "2.5 kJ/mol, 1% of their mean size", "signs": "agree"}, "of_which_zero_point_kJ_mol": -9.0, "entropy_at_298_K_J_mol_K": -184.9, "parting": ["Ru–C 2.38 Å, order 0.49", "H–N 1.69 Å, order 0.22"], "forming": ["Ru–N 3.25 Å, order 0.00", "H–C 1.26 Å, order 0.51"], "other_bonds_between_the_two": ["Ru–H 1.96 Å, order 0.17"], "charge_on_the_first_reactants_atoms_e": 0.6, "structure_Å": "Ru 0.00 0.00 0.00; C -0.95 -0.89 -2.00; H -1.90 -0.66 -1.50; H -1.05 -1.96 -2.24; C -0.74 -0.07 -3.26; H -0.80 1.02 -3.07; H 0.26 -0.28 -3.68; H -1.48 -0.31 -4.03; C 1.45 -1.24 1.16; H 2.42 -1.51 0.75; C 0.26 -1.99 0.99; H 0.18 -2.91 0.42; C -0.83 -1.28 1.61; H -1.86 -1.61 1.68; C -0.28 -0.08 2.18; H -0.84 0.68 2.73; C 1.11 -0.04 1.88; H 1.81 0.74 2.19; C -1.30 1.36 -0.18; O -2.09 2.18 -0.20; C 1.27 1.06 -0.96; O 2.03 1.74 -1.46; Si 1.04 -3.66 -2.32; H 0.13 -3.71 -3.51; H 2.12 -4.66 -2.58; H 0.19 -4.27 -1.23; N 1.56 -2.13 -1.90; H 0.19 -1.18 -1.56; Si 3.08 -1.51 -2.23; H 3.67 -0.79 -1.04; H 3.11 -0.46 -3.30; H 4.11 -2.53 -2.62"}, {"no_saddle_in_DFT": "The potential has one between an intermediate that of the reacting bonds has only the old Ru–C and the new H–C and the products' complex. DFT converged one from it, but its descents didn't reach those minima.", "electronic_energy_of_the_potentials_saddle_over_the_free_reactants_kJ_mol": {"ωB97M-V": 188.5, "PW6B95-D3(BJ)": 178.6, "PBE0-D3(BJ)": 197.6, "r²SCAN-D4": 194.9, "range": "19.0 kJ/mol, 10% of their mean size", "signs": "agree"}}]}], "rates": {"°C": [100, 200, 300, 400], "log10_rate_constant_cm3_per_molecule_and_s": {"ωB97M-V": [-42.3, -36.7, -33.0, -30.4], "PW6B95-D3(BJ)": [-42.3, -36.7, -33.0, -30.4], "PBE0-D3(BJ)": [-42.0, -36.5, -32.8, -30.2], "r²SCAN-D4": [-42.4, -36.8, -33.0, -30.4], "range": [0.4, 0.3, 0.2, 0.2]}, "ωB97M-V_log10_chance_per_collision": [-32.8, -27.2, -23.6, -21.0], "ωB97M-V_limited_at_300_°C_by": "a saddle", "ωB97M-V_tunnelling_factor_at_the_highest_saddle": [1.5, 1.3, 1.2, 1.1]}, "doubts": ["Some of these results are doubtful; see the notes after them."], "notes_on_the_results": {"doubts": ["A stage of the singlet path has no saddle in DFT, and its rate takes that stage to be no bottleneck."]}, "run_times": ["search over shapes, conformers and spins, with the learned potential OrbMol-v2, 4 runs (8 to 24 atoms): 12 to 248 s each on 4 vCPUs (AMD EPYC).", "ωB97X-D3(BJ) relaxations and vibrations, and single points in four functionals, in PySCF (22 atoms): 4,046 s on 8 vCPUs (AMD EPYC).", "ωB97X-D3(BJ) relaxations and vibrations, and single points in four functionals, in PySCF, 2 runs (8 to 10 atoms): 34 to 154 s each on 4 vCPUs (AMD EPYC, Intel Xeon).", "ωB97X-D3(BJ) relaxations and vibrations, and single points in four functionals, in PySCF (24 atoms): 4,086 s on 16 vCPUs (AMD EPYC).", "search for a reaction's path, with the learned potential OrbMol-v2, 3 runs (32 atoms): 1,425 to 2,751 s each on 16 vCPUs (AMD EPYC, Intel Xeon).", "ωB97X-D3(BJ) saddle search and vibrations, and single points in four functionals, in PySCF, 2 runs (32 atoms): 4,784 to 34,102 s each on 16 vCPUs (AMD EPYC).", "ωB97X-D3(BJ) relaxation of a complex, in PySCF (32 atoms): 6,000 s on 16 vCPUs (Intel Xeon)."]}